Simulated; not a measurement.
{"formula": "Y2AuO4", "space_group": "I4/mmm", "property": "Bader charges", "method": {"name": "r²SCAN, with Bader's analysis of the density", "program": "our DFT code", "known_error": "In our tests on over 100 crystals, our DFT code's and VASP's mean charges of an element differed by 0.01 e in the median, and by about 0.3 e at most, in perchlorates, where our DFT code's match a calculation with all the electrons."}, "notes": ["Sites are numbered by element in the order of the structure's list, and are given only where an element's atoms differ by 0.05 e or more.", "A Bader charge is not an oxidation state: in a salt it's usually smaller, and in an alloy it also counts how the atoms share the space.", "Our own script averages the atoms' charges, and gives any maximum of the density on a bond between two like atoms of a non-metal or metalloid to those atoms.", "Electrons between the atoms, as in an electride, count as an atom's unless the density has a maximum there.", "The values leave out spin–orbit coupling."], "values": {"mean_charges_e": {"Y": 2.24, "Au": 0.75, "O": -1.31}, "charges_of_unlike_sites_e": {"O1": -1.18, "O2": -1.43}, "mean_basin_volumes_Å3": {"Y": 12.8, "Au": 18.3, "O": 12.7}}, "structure": {"cell": {"a": 4.054, "c": 11.536}, "sites": [["Y", "4e", 0, 0, 0.3428], ["Au", "2a", 0, 0, 0], ["O", "4c", 0, 0.5, 0], ["O", "4d", 0, 0.5, 0.25]], "relaxed_in": "r²SCAN", "starting_structure": "a guess, made by putting other elements into a known structure and scaling its cell"}, "ground_state": {"method": "r²SCAN", "program": "our DFT code", "energy_above_hull_meV_per_atom": 234, "magnetic_order": "none"}, "run_times": {"this_property": ["Our DFT code, r²SCAN single point with Bader charges (7 atoms, 864 k-points): 10 s on 4 vCPUs (AMD EPYC)."]}}